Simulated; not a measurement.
{"material": "Fd-3m CoAl₂O₄(110) on R-3m Ba₃V₂O₈(01-12)", "family": "junctions of semiconductors and insulators", "design": {"substrate": "Ba3V2O8", "film": "CoAl2O4", "fit": 1}, "method": "One abrupt interface between two stoichiometric slabs in vacuum, at 0 K, with the film strained to the substrate. Indices are on the axes of each space group's standard setting. Each crystal was relaxed beforehand in r²SCAN+rVV10 in VASP. The learned potential PET-MAD ranked its faces and endings, and with D3 chose the arrangement, and but for magnetic metals and some other magnets set the film's thinning and inner displacements and each slab's far face, which DFT holds as they are. r²SCAN+rVV10 in our DFT code (PAW, 480 eV, dipole correction) relaxed up to 6 Å on each side of the interface, and the same atoms of each slab alone, for up to three pairs of endings. The values are those of the pair with the highest work of separation less the cost of its two cuts, which is the potential's less what the bare slabs gain in DFT. Band edges are those of the unstrained bulk crystals in HSE06, plus any spin–orbit shift from r²SCAN in VASP, lined up by the atoms' potentials in each slab's middle, and followed to the interface along any field there.", "check_against_measurements": {"summary": "The valence offsets were compared with published measurements on 103 pairs, whatever face was measured, and the conduction offsets on 40, many of them derived from measured gaps. They were 0.91 and 0.93 eV off (root mean square). Half of the valence offsets were within 0.38 eV, but 19 missed by over 1 eV, and the worst by 3.9 eV. Sorted afterwards, those with a face that is said to be made neutral by a partly filled plane, or with a warning of a field, did no better than predicting no change, and those with a gap of over 6 eV were about 1.2 eV off. The work and the dipole are unchecked. About a fifth of the library was added after this comparison: most of its magnets, ordered alloys and semimetals, every crystal of over 24 atoms, and those with Pr, Nd or a noble gas.", "properties": {"valence offset": {"bar": "missed, with a mean error in a change of 0.92 eV, against a bar of 0.35 and 1.76 for predicting no change", "least_change_taken_as_resolved": "0.95 eV"}, "conduction offset": {"bar": "missed, with a mean error in a change of 0.70 eV, against a bar of 0.35 and 1.42 for predicting no change", "least_change_taken_as_resolved": "0.95 eV"}}}, "known_limit": "Our DFT code often warns that a k-mesh, which is shifted off Γ, lacks the crystal's symmetry. For 107 bulk crystals with that warning, the HSE06 gaps were within 0.1 eV of VASP's. Its effect on the slabs is untested.", "warnings": ["HSE06 can miss a magnet's gap by over 1 eV. It makes those of iron(III)'s and chromium(III)'s oxides too wide, and those of manganese(II)'s compounds too narrow.", "Nothing tests how far the two crystals would react in time, or whether this interface could be grown. Other faces, endings or oxygen contents can give very different values."], "caution": "Some of these results are doubtful; see the notes after them.", "substrate": {"formula": "Ba3V2O8", "space_group": "R-3m", "lattice_lengths_A": [5.751, 5.751, 21.286], "face": "(01-12)", "cells_in_the_ending": 1, "outer_planes_before_relaxing": "BaO, O at 0.5 Å, V at 1.2 Å, BaO₄ at 2.1 Å", "on_the_relaxed_bare_face": "each element's outermost atom lies at a depth of 0.0 Å for O, 0.6 Å for Ba and 1.3 Å for V", "hse06_gap_eV": 5.34, "r2scan_rvv10_gap_without_spin_orbit_coupling_eV": 4.16, "spin_orbit_coupling_included": true, "bare_ionisation_energy_eV": 6.84, "bare_electron_affinity_eV": 1.49}, "film": {"formula": "CoAl2O4", "space_group": "Fd-3m", "lattice_lengths_A": [8.068, 8.068, 8.068], "face": "(110)", "cells_in_the_ending": 1, "outer_planes_before_relaxing": "AlO, O at 0.3 Å, Co₂Al₂O₄ at 1.6 Å, Al₂O₂ at 2.9 Å (the cut goes through a plane of Al₂O₂, and leaves it partly filled, with AlO)", "on_the_relaxed_bare_face": "each element's outermost atom lies at a depth of 0.0 Å for O, 0.6 Å for Al and 1.4 Å for Co", "space_group_note": "The group is that without the spins. The cell was relaxed in a magnetic order of lower symmetry.", "note": "The lattice lengths are the unstrained crystal's, and the bare levels the strained film's.", "hse06_gap_eV": 5.09, "r2scan_rvv10_gap_without_spin_orbit_coupling_eV": 2.26, "spin_orbit_coupling_included": false, "bare_ionisation_energy_eV": 7.3, "bare_electron_affinity_eV": 2.21}, "fit": "1 cell of CoAl₂O₄(110) on 1 of Ba₃V₂O₈(01-12), with [1-10] along [2-1-10], in 45.0 Å² and 150 atoms; the film is strained by +0.8% and −2.9% in the plane and +1.3% along its normal", "values": {"valence_offset_eV": 2.04, "conduction_offset_eV": 1.79, "work_of_separation_J_per_m2": 1.68, "shortest_distance_across_A": 1.88, "interface_dipole_eV": 2.5, "alignment": "staggered (type II), with the lower conduction edge in Ba₃V₂O₈ and the higher valence edge in CoAl₂O₄"}, "standard_errors": {}, "definitions": {"valence_offset_eV": "The film's valence edge less the substrate's.", "conduction_offset_eV": "The film's conduction edge less the substrate's.", "work_of_separation_J_per_m2": "The energy to part the interface into two relaxed slabs, with the film still strained.", "shortest_distance_across_A": "The shortest distance between an atom of the substrate and one of the film.", "interface_dipole_eV": "How far joining raises the film's levels against the substrate's, from where a common vacuum level puts them."}, "search": ["the learned potential PET-MAD, with D3's dispersion, relaxed 32 placings, and has a work of separation of 1.67 J/m² for this one", "Ba₃V₂O₈ ends, before relaxing and in one cell of its face, in BaO, O at 0.5 Å, V at 1.2 Å, BaO₄ at 2.1 Å", "CoAl₂O₄ ends, before relaxing and in one cell of its face, in AlO, O at 0.3 Å, Co₂Al₂O₄ at 1.6 Å, Al₂O₂ at 2.9 Å (the cut goes through a plane of Al₂O₂, and leaves it partly filled, with AlO)", "the potential has no spin, and was given Zn in place of Co"], "other_endings": [], "bonding": "shortest distance across 1.88 Å (Al–O, the film's atom first); contacts within 1.17 times their covalent radii and 0.7 Å of both atoms' shortest: Al–O 4.4 per nm² at 1.88 Å, O–Ba 8.9 per nm² at 2.62–3.23 Å, Co–Ba 2.2 per nm² at 3.15 Å, Al–Ba 2.2 per nm² at 3.30 Å", "magnetism": ["bulk CoAl₂O₄ is antiferromagnetic, with 2.6 µB on Co, which came lowest from 2 collinear starts in VASP's r²SCAN before it was relaxed, by 16 meV for each magnetic atom; longer and non-collinear orders weren't tried, and the real crystal's may differ", "in our DFT code's spheres, which differ from VASP's, its magnetic atoms nearest the interface have 2.4 µB on Co, against 2.4 µB on Co at the bare face; inside the slab they have 2.4 µB on Co", "CoAl₂O₄'s cells are counted as magnetic ones, and its slab's moments needn't cancel", "with spins started as in the bulk, the joined cell has 0.0 µB, and its parts 0.0"], "moments_of_the_structures_atoms_bohr_magnetons": [-0.0, -0.0, -0.0, 0.0, -0.0, -0.0, 0.0, 0.0, -0.0, -0.0, 0.0, -0.0, 0.0, -0.0, -0.0, 0.0, -0.0, -0.0, 0.0, -0.0, -0.0, -0.0, -0.0, -0.0, 0.0, -0.0, 0.0, -0.0, 0.0, -0.0, -0.0, -0.0, -0.0, 0.0, 0.0, 0.0, -0.0, 0.0, 0.0, 0.0, -0.0, 0.0, -0.0, 0.0, 0.0, 0.0, 0.0, -0.0, 0.0, -0.0, 0.0, 0.0, 0.06, 0.0, -0.01, 2.4, -2.34, 0.0, 0.0, -0.06, 0.06, 0.06, -0.06, -0.05, 0.04, 0.0, -0.0, 0.04, -0.07, 2.42, -2.39, -0.0, -0.0, -0.06, 0.06, 0.06, -0.06, -0.06, 0.06, 0.0, -0.0, 0.06, -0.06, 2.42, -2.42, -0.0, -0.0, -0.06, 0.06, 0.06, -0.06, -0.06, 0.06, -0.0, -0.0, 0.06, -0.06, 2.42, -2.42, 0.0, 0.0, -0.06, 0.06, 0.06, -0.06, -0.06, 0.06, -0.0, -0.0, 0.06, -0.06, 2.42, -2.42, -0.0, -0.0, -0.06, 0.06, 0.06, -0.06, -0.06, 0.06, -0.0, 0.0, 0.06, -0.06, 2.44, -2.41, -0.0, -0.0, -0.06, 0.06, 0.06, -0.06, -0.07, 0.06, -0.0, 0.0, 0.05, -0.05, 2.37, -2.43, 0.0, 0.0, -0.07, 0.07, 0.07, -0.04, -0.0, -0.0, 0.0], "structure": {"cell_A": [[5.751, 0.0, 0.0], [0.0, 7.834, 0.0], [0.0, 0.0, 53.76]], "symbols": "O Ba O V O O Ba O O V O Ba O O Ba O V O O Ba O O V O Ba O O Ba O V O O Ba O O V O Ba O O Ba O V O O Ba O O V O Ba O O Al O Co Co Al Al O O O O O O Al Al O O Co Co Al Al O O O O O O Al Al O O Co Co Al Al O O O O O O Al Al O O Co Co Al Al O O O O O O Al Al O O Co Co Al Al O O O O O O Al Al O O Co Co Al Al O O O O O O Al Al O O Co Co Al Al O O O O O Al O", "substrate_atoms": 52, "positions_from_the_learned_potential_A": [[5.74, 6.18, 7.29], [2.87, 5.49, 7.86], [5.72, 1.03, 8.1], [5.74, 7.28, 8.58], [1.46, 3.85, 9.39], [4.29, 3.85, 9.4], [2.88, 1.53, 9.62], [4.3, 7.01, 9.55], [1.45, 7.02, 9.53], [0.0, 3.64, 10.27], [0.0, 2.11, 11.03], [2.88, 5.39, 11.38], [5.75, 4.82, 11.52], [2.87, 0.28, 11.95], [0.0, 7.56, 12.11], [2.88, 3.01, 12.45], [2.88, 1.48, 13.17], [4.27, 5.93, 13.87], [1.48, 5.93, 13.87], [0.0, 3.61, 14.01], [1.48, 1.3, 14.15], [4.27, 1.3, 14.15], [2.88, 5.74, 14.85], [2.88, 4.2, 15.57], [5.75, 7.49, 15.86], [2.88, 6.95, 16.06], [0.0, 2.38, 16.47], [2.88, 1.84, 16.67], [0.0, 5.14, 16.96], [0.0, 3.59, 17.68], [1.4, 0.2, 18.38], [4.35, 0.2, 18.38], [2.88, 5.72, 18.52], [4.35, 3.41, 18.66], [1.4, 3.41, 18.66], [0.0, 0.02, 19.36], [0.04, 6.32, 20.09], [2.87, 1.76, 20.38], [5.73, 1.23, 20.59], [2.9, 4.44, 20.94], [0.01, 3.94, 21.18], [3.06, 7.2, 21.38], [2.95, 5.67, 22.13], [4.27, 2.56, 23.31], [1.73, 1.84, 23.01], [5.67, 7.7, 22.88], [1.48, 5.54, 23.0], [4.36, 5.43, 23.03], [2.98, 1.86, 24.15], [3.58, 0.29, 24.59], [0.24, 4.21, 24.86], [2.18, 2.49, 25.61], [4.44, 6.73, 46.47], [4.43, 0.47, 45.88], [4.42, 2.27, 45.91], [4.42, 5.43, 45.1], [1.54, 7.41, 44.53], [3.13, 2.55, 44.57], [5.72, 2.55, 44.57], [5.74, 0.63, 44.64], [0.19, 4.29, 44.63], [2.91, 4.29, 44.63], [3.1, 0.63, 44.65], [4.42, 2.3, 43.3], [1.55, 2.49, 43.58], [1.55, 4.43, 43.41], [4.42, 0.45, 43.15], [4.42, 6.45, 43.1], [1.55, 6.26, 43.08], [1.55, 1.5, 41.84], [4.42, 3.49, 41.75], [0.1, 6.31, 41.83], [3.0, 6.31, 41.83], [2.78, 4.46, 41.82], [3.14, 0.39, 41.79], [5.7, 0.39, 41.79], [0.31, 4.46, 41.82], [1.55, 6.27, 40.57], [4.42, 6.41, 40.57], [4.42, 0.46, 40.38], [1.55, 4.38, 40.38], [1.55, 2.49, 40.19], [4.42, 2.35, 40.19], [4.42, 5.36, 38.93], [1.55, 7.31, 38.93], [2.98, 2.42, 38.93], [0.11, 2.42, 38.93], [5.67, 0.54, 38.93], [0.29, 4.31, 38.93], [2.8, 4.31, 38.93], [3.17, 0.53, 38.93], [4.42, 2.35, 37.68], [1.55, 2.49, 37.68], [1.55, 4.38, 37.49], [4.42, 0.46, 37.49], [4.42, 6.41, 37.3], [1.55, 6.27, 37.3], [1.55, 1.45, 36.04], [4.42, 3.4, 36.05], [0.11, 6.34, 36.05], [2.98, 6.34, 36.05], [2.8, 4.45, 36.05], [3.17, 0.39, 36.05], [5.67, 0.39, 36.05], [0.3, 4.45, 36.05], [1.55, 6.27, 34.79], [4.42, 6.41, 34.79], [4.42, 0.46, 34.6], [1.55, 4.38, 34.6], [1.55, 2.49, 34.41], [4.42, 2.35, 34.41], [4.42, 5.36, 33.16], [1.55, 7.31, 33.16], [2.98, 2.42, 33.16], [0.11, 2.42, 33.16], [5.67, 0.54, 33.16], [0.29, 4.31, 33.16], [2.8, 4.31, 33.16], [3.17, 0.53, 33.16], [4.42, 2.35, 31.9], [1.55, 2.49, 31.9], [1.55, 4.38, 31.71], [4.42, 0.46, 31.71], [4.42, 6.41, 31.52], [1.55, 6.27, 31.52], [1.55, 1.49, 30.22], [4.43, 3.46, 30.31], [0.12, 6.33, 30.27], [2.98, 6.33, 30.27], [2.8, 4.47, 30.27], [3.13, 0.38, 30.3], [5.69, 0.4, 30.32], [0.31, 4.45, 30.27], [1.56, 6.26, 28.98], [4.43, 6.45, 29.05], [4.38, 0.47, 28.92], [1.65, 4.41, 28.71], [1.65, 2.49, 28.52], [4.33, 2.33, 28.72], [4.54, 5.47, 27.39], [1.45, 7.26, 27.31], [3.1, 2.55, 27.24], [0.04, 2.45, 27.65], [5.75, 0.63, 27.65], [0.27, 4.22, 27.49], [2.98, 4.37, 27.41], [3.17, 0.42, 27.35], [4.7, 2.22, 26.16], [4.56, 0.34, 26.18], [5.49, 6.65, 25.96]], "relaxed_positions_A": [[5.74, 6.18, 7.29], [2.87, 5.49, 7.86], [5.72, 1.03, 8.1], [5.74, 7.28, 8.58], [1.46, 3.85, 9.39], [4.29, 3.85, 9.4], [2.88, 1.53, 9.62], [4.3, 7.01, 9.55], [1.45, 7.02, 9.53], [0.0, 3.64, 10.27], [0.0, 2.11, 11.03], [2.88, 5.39, 11.38], [5.75, 4.82, 11.52], [2.87, 0.28, 11.95], [0.0, 7.56, 12.11], [2.88, 3.01, 12.45], [2.88, 1.48, 13.17], [4.27, 5.93, 13.87], [1.48, 5.93, 13.87], [0.0, 3.61, 14.01], [1.48, 1.3, 14.15], [4.27, 1.3, 14.15], [2.88, 5.74, 14.85], [2.88, 4.2, 15.57], [5.75, 7.49, 15.86], [2.88, 6.95, 16.06], [0.0, 2.38, 16.47], [2.88, 1.84, 16.67], [0.0, 5.14, 16.96], [0.0, 3.59, 17.68], [1.4, 0.2, 18.38], [4.35, 0.2, 18.38], [2.88, 5.72, 18.52], [4.35, 3.41, 18.66], [1.4, 3.41, 18.66], [0.0, 0.02, 19.36], [0.04, 6.32, 20.07], [2.87, 1.75, 20.4], [5.74, 1.23, 20.59], [2.9, 4.43, 20.94], [0.01, 3.94, 21.2], [3.04, 7.18, 21.35], [2.94, 5.67, 22.13], [4.29, 2.57, 23.29], [1.75, 1.84, 23.01], [5.69, 7.7, 22.9], [1.48, 5.53, 23.0], [4.36, 5.44, 23.02], [3.0, 1.88, 24.15], [3.58, 0.29, 24.58], [0.23, 4.22, 24.86], [2.18, 2.51, 25.6], [4.44, 6.73, 46.48], [4.43, 0.47, 45.89], [4.42, 2.27, 45.92], [4.42, 5.42, 45.11], [1.54, 7.41, 44.54], [3.13, 2.55, 44.58], [5.72, 2.55, 44.58], [5.74, 0.62, 44.65], [0.19, 4.29, 44.64], [2.91, 4.29, 44.64], [3.1, 0.62, 44.66], [4.42, 2.3, 43.31], [1.55, 2.48, 43.59], [1.55, 4.43, 43.42], [4.42, 0.44, 43.16], [4.42, 6.45, 43.11], [1.55, 6.26, 43.1], [1.54, 1.49, 41.85], [4.42, 3.49, 41.76], [0.1, 6.31, 41.84], [2.99, 6.31, 41.84], [2.78, 4.46, 41.83], [3.14, 0.38, 41.8], [5.7, 0.38, 41.8], [0.31, 4.45, 41.83], [1.55, 6.26, 40.58], [4.42, 6.41, 40.58], [4.42, 0.46, 40.39], [1.54, 4.38, 40.39], [1.55, 2.49, 40.2], [4.42, 2.34, 40.2], [4.42, 5.36, 38.94], [1.54, 7.31, 38.94], [2.98, 2.42, 38.94], [0.11, 2.42, 38.94], [5.67, 0.53, 38.94], [0.29, 4.31, 38.94], [2.8, 4.3, 38.94], [3.17, 0.53, 38.94], [4.42, 2.35, 37.69], [1.55, 2.49, 37.69], [1.55, 4.38, 37.5], [4.42, 0.46, 37.5], [4.42, 6.41, 37.31], [1.55, 6.26, 37.31], [1.54, 1.44, 36.06], [4.42, 3.39, 36.06], [0.11, 6.33, 36.06], [2.98, 6.34, 36.06], [2.8, 4.45, 36.06], [3.17, 0.39, 36.06], [5.67, 0.39, 36.06], [0.29, 4.45, 36.06], [1.55, 6.26, 34.8], [4.42, 6.41, 34.8], [4.42, 0.46, 34.61], [1.54, 4.38, 34.61], [1.55, 2.49, 34.42], [4.42, 2.34, 34.42], [4.42, 5.36, 33.17], [1.54, 7.31, 33.17], [2.98, 2.42, 33.17], [0.11, 2.42, 33.17], [5.67, 0.53, 33.17], [0.29, 4.31, 33.17], [2.8, 4.3, 33.17], [3.17, 0.53, 33.17], [4.42, 2.35, 31.91], [1.55, 2.49, 31.91], [1.55, 4.38, 31.72], [4.42, 0.46, 31.72], [4.42, 6.41, 31.53], [1.55, 6.26, 31.53], [1.54, 1.49, 30.23], [4.43, 3.45, 30.31], [0.12, 6.33, 30.28], [2.98, 6.33, 30.29], [2.8, 4.47, 30.28], [3.14, 0.38, 30.31], [5.68, 0.4, 30.33], [0.32, 4.45, 30.27], [1.56, 6.27, 28.98], [4.43, 6.44, 29.04], [4.37, 0.47, 28.92], [1.64, 4.42, 28.72], [1.64, 2.5, 28.5], [4.32, 2.32, 28.71], [4.52, 5.49, 27.35], [1.42, 7.24, 27.28], [3.09, 2.54, 27.25], [0.03, 2.45, 27.64], [5.74, 0.63, 27.65], [0.25, 4.23, 27.48], [2.99, 4.37, 27.43], [3.16, 0.42, 27.36], [4.69, 2.22, 26.15], [4.55, 0.34, 26.19], [5.52, 6.67, 25.95]], "largest_force_eV_per_A": 0.028}, "notes_on_the_results": {"warnings": ["Alone, the slab of CoAl₂O₄ has states deep in its gap, as a face that isn't fully reconstructed does. Its bare levels, the dipole and the work may therefore be far from a real surface's, and so may the line-up where the crystals hardly bond.", "The joined cell has rearranged, moving an atom of O in Ba₃V₂O₈ by 1.2 Å, and another search could end elsewhere."]}, "run_times": ["structure search with the learned potential PET-MAD and D3 (150 atoms): 553 s on 16 vCPUs (AMD EPYC).", "r²SCAN+rVV10 potentials and edges of a bulk crystal in our DFT code, 2 runs (13 to 14 atoms): 6 to 10 s each on 16 vCPUs (AMD EPYC).", "HSE06 band edges of a bulk crystal in our DFT code, 2 runs (13 to 14 atoms): 21 to 35 s each on 16 vCPUs (AMD EPYC).", "r²SCAN+rVV10 relaxation of a slab in our DFT code, 3 runs (52 to 150 atoms): 48 to 1,335 s each on 16 vCPUs (Intel Xeon).", "r²SCAN+rVV10 single point of a slab in our DFT code, 3 runs (52 to 150 atoms): 44 to 634 s each on 16 vCPUs (Intel Xeon)."]}